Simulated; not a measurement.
{"formula": "FeSc7Cl12", "space_group": "R-3", "property": "magnetic ground state among collinear orders", "method": {"name": "r²SCAN", "program": "dft", "known_error": "On insulators without a U in our tests, it told rightly whether a magnet has a net moment or is an antiferromagnet in 124 of 135, missed measured ordered moments by 0.4 μB on average, and gave an order to 9 of 22 that really have none. Its competing phases and elements may have used any of our builds. Put on one zero, their energies agreed within 0.13 meV per atom in nine of ten, but about one magnetic run in fifty ended in another state."}, "notes": ["The moments are spins alone, and a site's is that within a sphere whose radius is about 0.4 of its atom's shortest bond.", "A label such as Sc1 counts that element's sites, in the structure's order."], "caution": "Some of these results are doubtful; see the notes after them.", "values": {"magnetic_order": "antiferromagnetic", "kind_of_order_is_decided_in_this_method": true, "net_moment_μB_per_formula_unit": 0.0, "site_moments_μB": {"Fe": [0.35, -0.35], "Sc1": [0.09, -0.09], "Sc2": [0.1, -0.1]}, "list_of_orders": [{"order": "the ground state's order (spins opposed in 2/3 of the Fe–Fe pairs at 8.27 Å)", "energy_meV_per_magnetic_atom": -1.1}, {"order": "parallel spins on Fe", "energy_meV_per_magnetic_atom": 0}, {"order": "spins opposed in all of the Fe–Fe pairs at 8.27 Å", "energy_meV_per_magnetic_atom": 0.6}, {"order": "spins opposed in 1/3 of the Fe–Fe pairs at 8.27 Å", "energy_meV_per_magnetic_atom": 1.4}]}, "structure": {"cell": {"a": 13.297, "c": 9.189}, "sites": [["Fe", "3a", 0, 0, 0], ["Sc", "3b", 0, 0, 0.5], ["Sc", "18f", 0.0437, 0.1664, 0.8572], ["Cl", "18f", 0.0213, 0.5851, 0.6573], ["Cl", "18f", 0.0468, 0.1693, 0.3363]], "relaxed_in": "r²SCAN", "starting_structure": "a guess, made by putting other elements into another crystal's structure, and relaxing or resizing it with learned potentials"}, "ground_state": {"method": "r²SCAN", "program": "dft", "energy_above_hull_meV_per_atom": 0}, "notes_on_the_results": {"notes": ["By their coarse meshes of k-points, the list's energies can be several meV off.", "Spins are opposed in 2/3 of the Fe–Fe pairs at 8.27 Å and in none at 9.19 Å. The spins form alternating (110) layers, 6.6 Å apart.", "This is the lowest state found from ten collinear starts. The list's distances and energies, per Fe, are from rougher runs with fewer k-points, on the structure relaxed from parallel spins. With the full k-points, and relaxed only where that promised a gain, this state lies 1.1 meV per Fe below the state whose large Fe spins are parallel. Relaxing this order promised next to no gain, so its structure is the one to which the parallel start relaxed. The list leaves out the state without moments, which lies at +165.", "Without a U, the gap in r²SCAN of a compound with moments on an open d shell can be several times too narrow."]}}